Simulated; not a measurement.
{"material": "amorphous Si₉₃Ti₇ oxynitride with 23% N", "family": "silicate, aluminate and oxynitride glasses", "design": {"Al": 0, "Mg": 0, "Sr": 0, "La": 0, "Y": 0, "Sc": 0, "Ta": 0, "Ti": 7, "nitrogen": 23}, "nominal_atomic_percent": {"Si": 33.29, "Ti": 2.51, "O": 49.44, "N": 14.77}, "method": "One small cell of this glass, which a learned potential quenched from the melt. r²SCAN in the DFT code relaxed the atoms without spin, in a cell whose volume the potential had set, and HSE06 was run on the result. A gap lies between a cell's highest filled and lowest empty levels at Γ, so tail and defect states count. The formation energy is from the elements' crystals and O₂ and N₂ molecules, with no correction. The quench is many orders of magnitude faster than any real melt's, and the glass has no hydrogen or pores, so a deposited film may be denser or lighter. This composition may crystallise, unmix or lose nitrogen when it is really melted.", "check_against_measurements": "None of these values has been checked against measurements.", "atoms_in_the_cell": {"N": 12, "O": 40, "Si": 27, "Ti": 2}, "shows_crystalline_order": false, "formation_energy_ev_per_atom": -2.393, "r2scan_gap_ev": 1.748, "hse06_gap_ev": 2.881, "relaxation": {"converged": true, "steps": 5, "energy_change_ev": -0.117, "largest_force_left_ev_per_angstrom": 0.054}, "structure_from_the_learned_potential": {"cubic_cell_side_angstrom": 10.334, "positions_angstrom": {"N": [[5.279, 7.096, 4.218], [0.876, 4.872, 1.748], [4.157, 9.346, 4.525], [7.493, 1.918, 9.861], [7.6, 1.649, 4.238], [2.215, 0.312, 3.018], [6.309, 8.682, 9.44], [1.035, 3.769, 9.369], [2.565, 7.666, 2.973], [1.771, 3.185, 3.686], [5.049, 7.594, 7.02], [8.89, 6.392, 2.002]], "O": [[6.61, 5.129, 7.257], [3.804, 7.722, 9.569], [3.867, 5.095, 3.18], [3.13, 4.839, 0.388], [6.406, 6.607, 0.877], [6.034, 4.062, 4.1], [0.05, 8.843, 2.302], [7.148, 1.191, 6.946], [9.014, 10.155, 5.724], [9.656, 2.216, 7.983], [7.703, 8.774, 1.621], [2.644, 1.419, 5.424], [4.804, 1.606, 3.832], [8.749, 7.957, 4.045], [5.016, 8.621, 1.858], [10.168, 2.109, 5.075], [9.02, 3.857, 3.271], [1.226, 3.478, 6.632], [8.53, 5.794, 5.502], [4.296, 5.257, 8.414], [1.019, 10.101, 6.827], [8.001, 4.453, 0.47], [7.928, 7.234, 7.464], [2.058, 9.015, 0.75], [1.768, 1.005, 8.942], [6.584, 9.435, 5.499], [3.551, 2.778, 9.278], [5.621, 3.949, 10.292], [8.528, 7.087, 9.852], [9.348, 4.821, 7.739], [1.896, 2.149, 1.015], [3.769, 9.792, 7.988], [10.103, 1.61, 2.581], [6.559, 2.643, 1.987], [1.543, 8.648, 8.654], [0.248, 5.925, 4.048], [10.231, 7.81, 6.157], [4.436, 5.184, 5.818], [1.366, 6.549, 10.003], [8.933, 9.409, 8.224]], "Si": [[8.125, 5.663, 7.06], [1.419, 1.811, 2.537], [5.024, 5.356, 4.298], [5.321, 8.397, 5.431], [1.417, 2.541, 5.276], [5.107, 5.821, 7.145], [1.507, 5.014, 0.165], [3.503, 0.594, 4.227], [4.197, 4.22, 9.661], [4.75, 8.509, 8.487], [9.806, 5.155, 2.685], [9.928, 9.324, 6.737], [1.709, 9.011, 2.353], [2.116, 10.04, 8.052], [2.215, 7.92, 9.921], [7.516, 0.454, 5.537], [0.136, 3.616, 7.893], [6.282, 8.25, 0.899], [4.177, 8.103, 3.234], [9.19, 2.291, 3.774], [2.047, 2.371, 9.744], [7.923, 6.046, 0.655], [6.935, 3.161, 0.483], [6.184, 2.496, 3.552], [9.556, 6.919, 4.97], [8.959, 8.068, 2.439], [7.878, 8.15, 8.787]], "Ti": [[8.228, 1.209, 8.445], [2.072, 5.071, 3.213]]}}, "structure_relaxed_by_dft": {"cubic_cell_side_angstrom": 10.334, "positions_angstrom": {"N": [[5.286, 7.107, 4.201], [0.92, 4.895, 1.768], [4.158, 9.358, 4.522], [7.47, 1.906, 9.83], [7.596, 1.66, 4.248], [2.223, 0.325, 3.013], [6.299, 8.633, 9.441], [1.059, 3.785, 9.368], [2.562, 7.654, 2.983], [1.759, 3.192, 3.705], [5.058, 7.584, 7.015], [8.919, 6.392, 1.981]], "O": [[6.618, 5.114, 7.246], [3.793, 7.706, 9.568], [3.853, 5.107, 3.182], [3.153, 4.842, 0.379], [6.412, 6.589, 0.916], [6.033, 4.078, 4.071], [0.066, 8.838, 2.293], [7.089, 1.19, 6.963], [8.999, 10.158, 5.747], [9.65, 2.249, 7.971], [7.711, 8.759, 1.61], [2.646, 1.419, 5.436], [4.794, 1.629, 3.823], [8.749, 7.966, 4.025], [5.015, 8.618, 1.849], [10.174, 2.104, 5.086], [9.044, 3.852, 3.277], [1.236, 3.502, 6.633], [8.534, 5.795, 5.495], [4.297, 5.233, 8.392], [1.0, 10.097, 6.853], [8.016, 4.438, 0.468], [7.907, 7.237, 7.436], [2.087, 9.03, 0.766], [1.766, 1.001, 8.953], [6.575, 9.444, 5.51], [3.564, 2.759, 9.285], [5.63, 3.957, 10.272], [8.51, 7.061, 9.832], [9.352, 4.849, 7.747], [1.894, 2.162, 1.019], [3.757, 9.771, 7.982], [10.106, 1.613, 2.574], [6.559, 2.639, 1.971], [1.525, 8.647, 8.679], [0.238, 5.945, 4.029], [10.223, 7.811, 6.152], [4.442, 5.182, 5.795], [1.357, 6.556, 10.042], [8.926, 9.369, 8.233]], "Si": [[8.123, 5.666, 7.053], [1.416, 1.825, 2.54], [5.026, 5.367, 4.278], [5.312, 8.405, 5.424], [1.419, 2.54, 5.295], [5.113, 5.801, 7.13], [1.541, 5.019, 0.171], [3.504, 0.601, 4.224], [4.205, 4.207, 9.644], [4.739, 8.49, 8.488], [9.814, 5.144, 2.678], [9.914, 9.314, 6.751], [1.726, 9.012, 2.366], [2.109, 10.026, 8.071], [2.211, 7.923, 9.943], [7.501, 0.467, 5.57], [0.138, 3.636, 7.898], [6.278, 8.229, 0.913], [4.171, 8.11, 3.237], [9.198, 2.275, 3.786], [2.058, 2.369, 9.751], [7.922, 6.037, 0.655], [6.931, 3.158, 0.468], [6.176, 2.503, 3.543], [9.547, 6.93, 4.96], [8.975, 8.076, 2.417], [7.868, 8.124, 8.772]], "Ti": [[8.217, 1.221, 8.436], [2.073, 5.103, 3.248]]}}, "run_times": ["a learned potential's quench at 7 K/ps in LAMMPS, 4 melts to a run, 4 runs (397 to 402 atoms): 5,057 to 5,286 s each on 4 vCPUs (AMD EPYC).", "a learned potential's quench of 6 small cells in LAMMPS (81 atoms): 276 s on 4 vCPUs (AMD EPYC).", "r²SCAN relaxation, 6 runs (81 atoms): 23 to 66 s each on 16 vCPUs (AMD EPYC).", "r²SCAN single point, 6 runs (81 atoms): 5 to 11 s each on 16 vCPUs (AMD EPYC, Intel Xeon).", "HSE06 single point, 6 runs (81 atoms): 18 to 40 s each on 16 vCPUs (AMD EPYC)."]}